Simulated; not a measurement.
{"series": "180° walls in monolayers of SnS's type, with Ge and S above, Ge and X below", "what_changes": "the element X", "about": "These values are gathered from the members' own records, and the series may have further members that aren't given here. A pair of members is compared in the methods that have both. The methods disagree on it if two put it in opposite orders, each by more than any stated margin, and it's otherwise too close to tell if one is within that margin. Signs are counted likewise. A percentage is null where the mean size is within the margin. Agreement between methods doesn't show that they're right.", "quantities": [{"quantity": "the lower wall's energy in the wider stripes, in meV/Å", "methods_and_checks": ["Plane-wave PAW DFT in VASP, for free-standing layers with static nuclei, each in its method's own structure. Each layer's type of structure is assumed, and it may never have been made in that form. These walls weren't checked against measurements."], "members": [{"member": "GeS", "r²SCAN+rVV10": 175.36, "PBEsol": 62.64, "LDA": 57.01}, {"member": "Ge₂SSe (Ge and S above, Ge and Se below)", "r²SCAN+rVV10": 173.53, "PBEsol": 48.22, "LDA": 46.08}, {"member": "Ge₂STe (Ge and S above, Ge and Te below)", "note": "Its own record lists a doubt.", "r²SCAN+rVV10": 122.36, "PBEsol": 56.35, "LDA": 56.77}], "agreement": {"margin": 0.1, "all methods": {"on_each_member's_sign": {"agree": 3, "disagree": 0}, "on_each_pair's_order": {"agree": 2, "disagree": 1}}, "PBEsol against r²SCAN+rVV10": {"on_each_member's_sign": {"agree": 3, "disagree": 0}, "on_each_pair's_order": {"agree": 2, "disagree": 1}, "mean_difference": -101.0, "mean_absolute_difference_as_percent_of_the_mean_size": 64.5, "mean_absolute_difference_in_changes_between_members_as_percent_of_their_mean_size": 111.9}, "LDA against r²SCAN+rVV10": {"on_each_member's_sign": {"agree": 3, "disagree": 0}, "on_each_pair's_order": {"agree": 2, "disagree": 1}, "mean_difference": -104.0, "mean_absolute_difference_as_percent_of_the_mean_size": 66.1, "mean_absolute_difference_in_changes_between_members_as_percent_of_their_mean_size": 116.7}}}]}